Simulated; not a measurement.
{"material": "Pm-3m HfIr₃(100) on I-4 Hg₂GeSe₄(001)", "family": "metals on semiconductors and insulators", "design": {"substrate": "Hg2GeSe4", "film": "HfIr3", "fit": 1}, "method": "One abrupt interface between two stoichiometric slabs in vacuum, at 0 K, with the film strained to the substrate. Indices are on the axes of each space group's standard setting. Each crystal was relaxed beforehand in r²SCAN+rVV10 in VASP. The learned potential PET-MAD ranked its faces and endings, and with D3 chose the arrangement, and but for magnetic metals and some other magnets set the film's thinning and inner displacements and each slab's far face, which DFT holds as they are. r²SCAN+rVV10 in our DFT code (PAW, 480 eV, dipole correction) relaxed up to 6 Å on each side of the interface, and the same atoms of each slab alone, for up to three pairs of endings. The values are those of the pair with the highest work of separation less the cost of its two cuts, which is the potential's less what the bare slabs gain in DFT. Band edges are those of the unstrained bulk crystals in HSE06, plus any spin–orbit shift from r²SCAN in VASP, lined up by the atoms' potentials in each slab's middle, and followed to the interface along any field there.", "check_against_measurements": {"summary": "The barriers were compared with published measurements on 249 pairs, whatever face was measured and with a pair's two barriers related by its measured gap, and were 0.45 eV off for electrons and 0.53 for holes (root mean square), with the largest misses on wide gaps. Their differences between two substrates under one metal beat predicting none, though for electrons only narrowly without the gaps of over 5 eV, but those between two metals on one substrate didn't: they were 0.44 eV off against 0.38, though 70% of those measured at 0.2 eV or more had the right sign. The works were compared with those of 62 pairs, mostly from liquid drops on ceramics or glass and then raised by 28% (the median by which the solid metals' calculated surface energies exceed their liquids' measured surface tensions), and were 0.76 J/m² too high on average, most of all on nitrides, SiC and diamond, and their differences were worse than predicting none (1.04 against 0.54 J/m²). The dipole is unchecked. Where two metals' barriers were calculated to differ by 0.65 eV or more, the measured difference was typically a third of that, so a ranking of metals is the calculation's, and may not hold in real contacts. The 25 electron barriers that were calculated at 0.6 eV or less, with 1.5 eV or more for holes, were 0.5 eV too low on average. About a fifth of the library was added after this comparison: most of its magnets, ordered alloys and semimetals, every crystal of over 24 atoms, and those with Pr, Nd or a noble gas. Eleven electron barriers with those metals, seven of them Cr's, were then 0.77 eV off, or 0.43 without Cr on BN, which was 2.2 eV too low. Three more were stopped unfinished.", "properties": {"electron barrier": {"bar": "missed, with an error in a change of substrate of 0.63 eV, against a bar of 0.40 and 1.31 for predicting no change", "least_change_taken_as_resolved": "0.65 eV"}, "hole barrier": {"bar": "missed, with an error in a change of substrate of 0.80 eV, against a bar of 0.40 and 1.71 for predicting no change", "least_change_taken_as_resolved": "0.8 eV"}}, "failed": {"a barrier's change between two metals on one substrate": "an error of 0.44 eV, against a bar of 0.40 and 0.38 for predicting no change", "work of separation": "an error in a change of 1.04 J/m², against a bar of 0.45 and 0.54 for predicting no change"}}, "known_limit": "Against measurements of liquid metals on crystals with a gap, this method's works of separation did worse than predicting no change. They are those of ideal, clean faces, and can be many times the measured ones, above all on diamond, SiC and nitrides. Our DFT code often warns that a k-mesh, which is shifted off Γ, lacks the crystal's symmetry. For 107 bulk crystals with that warning, the HSE06 gaps were within 0.1 eV of VASP's. Its effect on the slabs is untested.", "warnings": ["Nothing tests how far the two crystals would react in time, or whether this interface could be grown. Other faces, endings or oxygen contents can give very different values."], "caution": "Some of these results are doubtful; see the notes after them.", "substrate": {"formula": "Hg2GeSe4", "space_group": "I-4", "lattice_lengths_A": [5.728, 5.728, 11.331], "face": "(001)", "cells_in_the_ending": 2, "outer_planes_before_relaxing": "Hg, Se₄ at 1.3 Å, Hg₂Ge₂ at 2.8 Å", "on_the_relaxed_bare_face": "each element's outermost atom lies at a depth of 0.0 Å for Hg, 0.1 Å for Se and 1.5 Å for Ge", "hse06_gap_eV": 1.12, "r2scan_rvv10_gap_without_spin_orbit_coupling_eV": 0.77, "spin_orbit_coupling_included": true, "bare_ionisation_energy_eV": 5.76, "bare_electron_affinity_eV": 4.64}, "film": {"formula": "HfIr3", "space_group": "Pm-3m", "lattice_lengths_A": [3.926, 3.926, 3.926], "face": "(100)", "cells_in_the_ending": 1, "outer_planes_before_relaxing": "Ir₂, HfIr at 2.0 Å", "on_the_relaxed_bare_face": "each element's outermost atom lies at a depth of 0.0 Å for Ir and 1.8 Å for Hf", "note": "The lattice lengths are the unstrained crystal's, and the bare levels the strained film's.", "bare_work_function_eV": 5.16}, "fit": "4 cells of HfIr₃(100) on 2 of Hg₂GeSe₄(001), with [011] along [010], in 65.6 Å² and 104 atoms; the film is strained by +3.2% and +3.2% in the plane and −2.4% along its normal", "values": {"electron_barrier_eV": 0.64, "hole_barrier_eV": 0.48, "work_of_separation_J_per_m2": 3.03, "shortest_distance_across_A": 2.46, "interface_dipole_eV": -0.12}, "standard_errors": {"work_of_separation_J_per_m2": 0.02, "electron_barrier_eV": 0.39, "hole_barrier_eV": 0.39, "interface_dipole_eV": 0.2, "shortest_distance_across_A": 0.02}, "definitions": {"electron_barrier_eV": "The substrate's conduction edge less the Fermi level.", "hole_barrier_eV": "The Fermi level less the substrate's valence edge.", "work_of_separation_J_per_m2": "The energy to part the interface into two relaxed slabs, with the film still strained.", "shortest_distance_across_A": "The shortest distance between an atom of the substrate and one of the film.", "interface_dipole_eV": "How far joining raises the film's levels against the substrate's, from where a common vacuum level puts them.", "standard_errors": "Rough allowances for tied endings, a field in a slab, charge in r²SCAN's bands or a semimetal's gap on the k-mesh. They aren't statistical, and leave out the method's own error."}, "search": ["the learned potential PET-MAD, with D3's dispersion, relaxed 32 placings of 2 pairs of endings, and has a work of separation of 2.69 J/m² for this one", "Hg₂GeSe₄(001) is made neutral by a partly filled outer plane, and ends, before relaxing and in 2 cells of its face, in Hg, Se₄ at 1.3 Å, Hg₂Ge₂ at 2.8 Å", "HfIr₃ ends, before relaxing and in one cell of its face, in Ir₂, HfIr at 2.0 Å"], "other_endings": ["in the same DFT with HfIr₃ ending in HfIr, Ir₂ at 2.0 Å, which ranks 0.01 J/m² behind: electron barrier −0.14 eV, hole barrier 1.26 eV, dipole +0.29 eV and work of separation 2.98 J/m², with a bare work function of 4.79 eV for HfIr₃ and Ir–Se nearest across (its joined cell's furthest atom, of Se, moved 2.04 Å; less sure, for charge in r²SCAN's own bands, a negative barrier, a rearranged joined cell and the start of a reaction or of mixing)", "another pair of endings ties with the first, in this ranking or in the potential's alone, so its values could have come first"], "bonding": "shortest distance across 2.46 Å (Ir–Se, the film's atom first); contacts within 1.17 times their covalent radii and 0.7 Å of both atoms' shortest: Ir–Se 24.4 per nm² at 2.46–2.61 Å, Ir–Hg 4.6 per nm² at 2.85–3.05 Å", "structure": {"cell_A": [[0.0, 5.728, 0.0], [-11.456, 0.0, 0.0], [0.0, 0.0, 46.08]], "symbols": "Hg Se Se Se Se Hg Ge Hg Ge Se Se Se Se Hg Hg Se Se Se Se Hg Ge Hg Ge Se Se Se Se Hg Hg Se Se Se Se Hg Ge Hg Ge Se Se Se Se Hg Hg Se Se Se Se Hg Ge Hg Ge Se Se Se Se Hg Hf Ir Ir Ir Hf Ir Ir Ir Hf Ir Ir Ir Hf Ir Ir Ir Hf Ir Ir Ir Hf Ir Ir Ir Hf Ir Ir Ir Hf Ir Ir Ir Hf Ir Ir Ir Hf Ir Ir Ir Hf Ir Ir Ir Hf Ir Ir Ir", "substrate_atoms": 56, "positions_from_the_learned_potential_A": [[-2.87, 0.0, 6.96], [-1.01, 4.12, 7.22], [-10.27, 1.37, 7.09], [-6.92, 4.37, 7.08], [-4.73, 1.61, 7.21], [-8.59, 2.87, 8.45], [-11.28, 0.02, 8.65], [-2.87, 2.87, 8.95], [-5.91, 5.71, 8.65], [-9.91, 4.57, 10.17], [-1.43, 1.02, 10.17], [-4.31, 4.71, 10.17], [-7.27, 1.16, 10.17], [-0.0, 2.86, 11.5], [-5.73, 2.86, 11.5], [-9.68, 1.37, 12.84], [-7.5, 4.36, 12.84], [-3.95, 1.37, 12.84], [-1.78, 4.36, 12.84], [-5.73, 5.73, 14.34], [-8.59, 2.86, 14.34], [-0.0, 5.73, 14.34], [-2.86, 2.86, 14.34], [-7.1, 1.78, 15.83], [-10.09, 3.95, 15.83], [-1.37, 1.78, 15.83], [-4.36, 3.95, 15.83], [-8.59, 5.73, 17.17], [-2.86, 5.73, 17.17], [-6.82, 4.23, 18.51], [-4.64, 1.5, 18.51], [-1.09, 4.23, 18.51], [-10.37, 1.5, 18.51], [-2.86, 2.86, 20.0], [-5.73, 5.73, 20.0], [-8.59, 2.86, 20.0], [-0.0, 5.73, 20.0], [-4.23, 4.64, 21.5], [-7.22, 1.09, 21.5], [-9.96, 4.64, 21.5], [-1.5, 1.09, 21.5], [-5.66, 2.76, 22.71], [-11.45, 2.83, 22.77], [-3.83, 1.64, 24.26], [-1.46, 4.49, 24.41], [-9.84, 1.45, 24.4], [-7.37, 4.39, 24.1], [-10.97, 4.75, 26.02], [-3.24, 3.42, 25.77], [-5.13, 5.2, 25.53], [-8.2, 2.68, 25.48], [-10.59, 1.7, 28.1], [-1.88, 4.54, 28.11], [-4.47, 1.77, 28.1], [-8.81, 4.46, 27.43], [-7.25, 1.31, 27.37], [-4.7, 4.57, 39.12], [-4.69, 1.7, 39.12], [-3.26, 0.27, 37.28], [-6.13, 0.27, 37.28], [-4.7, 4.57, 35.29], [-4.7, 1.7, 35.34], [-3.28, 0.28, 33.41], [-6.14, 0.27, 33.4], [-4.68, 4.56, 31.49], [-4.76, 1.69, 31.48], [-3.25, 0.26, 29.59], [-6.11, 0.25, 29.6], [-10.43, 4.57, 39.12], [-10.42, 1.7, 39.12], [-8.99, 0.27, 37.28], [-0.4, 0.27, 37.28], [-10.43, 4.57, 35.29], [-10.42, 1.7, 35.34], [-8.99, 0.27, 33.4], [-0.38, 0.28, 33.42], [-10.42, 4.56, 31.45], [-10.38, 1.7, 31.49], [-9.02, 0.28, 29.51], [-0.43, 0.25, 29.59], [-7.56, 1.7, 39.12], [-7.56, 4.56, 39.12], [-6.13, 3.13, 37.28], [-8.99, 3.14, 37.28], [-7.57, 1.7, 35.29], [-7.56, 4.57, 35.34], [-6.14, 3.13, 33.41], [-8.99, 3.14, 33.4], [-7.57, 1.72, 31.42], [-7.54, 4.57, 31.42], [-6.08, 3.16, 29.6], [-9.05, 3.15, 29.47], [-1.84, 1.7, 39.12], [-1.83, 4.56, 39.12], [-0.4, 3.13, 37.28], [-3.26, 3.14, 37.28], [-1.84, 1.7, 35.29], [-1.83, 4.57, 35.34], [-0.38, 3.12, 33.41], [-3.28, 3.12, 33.41], [-1.83, 1.69, 31.49], [-1.82, 4.57, 31.58], [-0.44, 3.15, 29.59], [-3.23, 3.17, 29.64]], "relaxed_positions_A": [[-2.87, 0.0, 6.96], [-1.01, 4.12, 7.22], [-10.27, 1.37, 7.09], [-6.92, 4.37, 7.08], [-4.73, 1.61, 7.21], [-8.59, 2.87, 8.45], [-11.28, 0.02, 8.65], [-2.87, 2.87, 8.95], [-5.91, 5.71, 8.65], [-9.91, 4.57, 10.17], [-1.43, 1.02, 10.17], [-4.31, 4.71, 10.17], [-7.27, 1.16, 10.17], [0.0, 2.86, 11.5], [-5.73, 2.86, 11.5], [-9.68, 1.37, 12.84], [-7.5, 4.36, 12.84], [-3.95, 1.37, 12.84], [-1.78, 4.36, 12.84], [-5.73, 5.73, 14.34], [-8.59, 2.86, 14.34], [0.0, 5.73, 14.34], [-2.86, 2.86, 14.34], [-7.1, 1.78, 15.83], [-10.09, 3.95, 15.83], [-1.37, 1.78, 15.83], [-4.36, 3.95, 15.83], [-8.59, 5.73, 17.17], [-2.86, 5.73, 17.17], [-6.82, 4.23, 18.51], [-4.64, 1.5, 18.51], [-1.09, 4.23, 18.51], [-10.37, 1.5, 18.51], [-2.86, 2.86, 20.0], [-5.73, 5.73, 20.0], [-8.59, 2.86, 20.0], [0.0, 5.73, 20.0], [-4.23, 4.64, 21.5], [-7.22, 1.09, 21.5], [-9.96, 4.64, 21.5], [-1.5, 1.09, 21.5], [-5.67, 2.75, 22.81], [-11.55, 2.87, 22.79], [-3.75, 1.48, 24.22], [-1.5, 4.38, 24.47], [-9.57, 1.48, 24.01], [-7.06, 4.43, 24.42], [-10.51, 5.02, 25.4], [-2.84, 2.93, 25.95], [-4.6, 4.96, 25.54], [-8.77, 3.15, 25.48], [-11.31, 2.27, 28.4], [-2.6, 5.16, 28.44], [-5.27, 2.29, 28.4], [-8.35, 5.08, 28.44], [-8.16, 2.11, 27.65], [-5.46, 5.14, 39.41], [-5.46, 2.27, 39.41], [-4.03, 0.84, 37.57], [-6.89, 0.84, 37.57], [-5.47, 5.14, 35.59], [-5.46, 2.27, 35.63], [-4.04, 0.84, 33.72], [-6.9, 0.84, 33.71], [-5.46, 5.14, 31.78], [-5.47, 2.27, 31.82], [-4.02, 0.83, 29.94], [-6.89, 0.87, 29.87], [-11.19, 5.14, 39.41], [-11.19, 2.27, 39.41], [-9.76, 0.84, 37.57], [-1.16, 0.84, 37.57], [-11.19, 5.14, 35.59], [-11.19, 2.27, 35.63], [-9.75, 0.84, 33.71], [-1.16, 0.84, 33.72], [-11.19, 5.14, 31.78], [-11.19, 2.27, 31.83], [-9.78, 0.85, 29.89], [-1.17, 0.84, 29.93], [-8.33, 2.27, 39.41], [-8.32, 5.13, 39.41], [-6.89, 3.7, 37.57], [-9.75, 3.7, 37.57], [-8.33, 2.27, 35.59], [-8.32, 5.14, 35.63], [-6.9, 3.71, 33.71], [-9.75, 3.71, 33.71], [-8.33, 2.27, 31.75], [-8.32, 5.14, 31.79], [-6.87, 3.7, 29.9], [-9.79, 3.7, 29.91], [-2.6, 2.27, 39.41], [-2.59, 5.13, 39.41], [-1.16, 3.7, 37.57], [-4.03, 3.7, 37.57], [-2.6, 2.27, 35.59], [-2.6, 5.14, 35.63], [-1.16, 3.7, 33.72], [-4.04, 3.71, 33.72], [-2.6, 2.28, 31.78], [-2.59, 5.14, 31.85], [-1.18, 3.72, 29.93], [-4.01, 3.73, 29.94]], "largest_force_eV_per_A": 0.06}, "notes_on_the_results": {"warnings": ["Hg₂GeSe₄'s bare levels, and so the dipole, are those of its partly filled plane, and may be far from a real surface's. So may the line-up, where the crystals hardly bond.", "The joined cell has rearranged, moving an atom of Se in Hg₂GeSe₄ by 2.5 Å, and another search could end elsewhere.", "The crystals have begun to react or mix, and the values include that. These atoms have lost at least half of their shortest bonds to their own crystal, and are bonded to the other: 3 Se of Hg₂GeSe₄ (from Hg to Ir)."]}, "run_times": ["structure search with the learned potential PET-MAD and D3 (104 atoms): 355 s on 16 vCPUs (AMD EPYC).", "r²SCAN+rVV10 potentials and edges of a bulk crystal in our DFT code (7 atoms): 12 s on 16 vCPUs (AMD EPYC).", "HSE06 band edges of a bulk crystal in our DFT code (7 atoms): 19 s on 16 vCPUs (AMD EPYC).", "r²SCAN+rVV10 relaxation of a slab in our DFT code, 6 runs (48 to 104 atoms): 39 to 2,350 s each on 16 vCPUs (AMD EPYC, Intel Xeon).", "r²SCAN+rVV10 single point of a slab in our DFT code, 2 runs (104 atoms): 327 to 452 s each on 60 vCPUs (Intel Xeon).", "r²SCAN+rVV10 single point of a slab in our DFT code, 3 runs (48 to 56 atoms): 38 to 131 s each on 16 vCPUs (AMD EPYC, Intel Xeon)."]}